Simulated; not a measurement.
{"material": "Fd-3m PrPt₂(110) on F-43m ZnS(110)", "family": "metals on semiconductors and insulators", "design": {"substrate": "ZnS", "film": "PrPt2", "fit": 1}, "method": "One abrupt interface between two stoichiometric slabs in vacuum, at 0 K, with the film strained to the substrate. Indices are on the axes of each space group's standard setting. Each crystal was relaxed beforehand in r²SCAN+rVV10 in VASP. The learned potential PET-MAD ranked its faces and endings, and with D3 chose the arrangement, and but for magnetic metals and some other magnets set the film's thinning and inner displacements and each slab's far face, which DFT holds as they are. r²SCAN+rVV10 in our DFT code (PAW, 480 eV, dipole correction) relaxed up to 6 Å on each side of the interface, and the same atoms of each slab alone, for up to three pairs of endings. The values are those of the pair with the highest work of separation less the cost of its two cuts, which is the potential's less what the bare slabs gain in DFT. Band edges are those of the unstrained bulk crystals in HSE06, plus any spin–orbit shift from r²SCAN in VASP, lined up by the atoms' potentials in each slab's middle, and followed to the interface along any field there.", "check_against_measurements": {"summary": "The barriers were compared with published measurements on 249 pairs, whatever face was measured and with a pair's two barriers related by its measured gap, and were 0.45 eV off for electrons and 0.53 for holes (root mean square), with the largest misses on wide gaps. Their differences between two substrates under one metal beat predicting none, though for electrons only narrowly without the gaps of over 5 eV, but those between two metals on one substrate didn't: they were 0.44 eV off against 0.38, though 70% of those measured at 0.2 eV or more had the right sign. The works were compared with those of 62 pairs, mostly from liquid drops on ceramics or glass and then raised by 28% (the median by which the solid metals' calculated surface energies exceed their liquids' measured surface tensions), and were 0.76 J/m² too high on average, most of all on nitrides, SiC and diamond, and their differences were worse than predicting none (1.04 against 0.54 J/m²). The dipole is unchecked. Where two metals' barriers were calculated to differ by 0.65 eV or more, the measured difference was typically a third of that, so a ranking of metals is the calculation's, and may not hold in real contacts. The 25 electron barriers that were calculated at 0.6 eV or less, with 1.5 eV or more for holes, were 0.5 eV too low on average. About a fifth of the library was added after this comparison: most of its magnets, ordered alloys and semimetals, every crystal of over 24 atoms, and those with Pr, Nd or a noble gas. Eleven electron barriers with those metals, seven of them Cr's, were then 0.77 eV off, or 0.43 without Cr on BN, which was 2.2 eV too low. Three more were stopped unfinished.", "properties": {"electron barrier": {"bar": "missed, with an error in a change of substrate of 0.63 eV, against a bar of 0.40 and 1.31 for predicting no change", "least_change_taken_as_resolved": "0.65 eV"}, "hole barrier": {"bar": "missed, with an error in a change of substrate of 0.80 eV, against a bar of 0.40 and 1.71 for predicting no change", "least_change_taken_as_resolved": "0.8 eV"}}, "failed": {"a barrier's change between two metals on one substrate": "an error of 0.44 eV, against a bar of 0.40 and 0.38 for predicting no change", "work of separation": "an error in a change of 1.04 J/m², against a bar of 0.45 and 0.54 for predicting no change"}}, "known_limit": "Against measurements of liquid metals on crystals with a gap, this method's works of separation did worse than predicting no change. They are those of ideal, clean faces, and can be many times the measured ones, above all on diamond, SiC and nitrides. Our DFT code often warns that a k-mesh, which is shifted off Γ, lacks the crystal's symmetry. For 107 bulk crystals with that warning, the HSE06 gaps were within 0.1 eV of VASP's. Its effect on the slabs is untested.", "warnings": ["The 4f electrons of Pr are held in the core, as for a trivalent atom, by pslibrary's PAW files with an added f projector that was set by agreement with VASP.", "Nothing tests how far the two crystals would react in time, or whether this interface could be grown. Other faces, endings or oxygen contents can give very different values."], "caution": "Some of these results are doubtful; see the notes after them.", "substrate": {"formula": "ZnS", "space_group": "F-43m", "lattice_lengths_A": [5.37, 5.37, 5.37], "face": "(110)", "cells_in_the_ending": 1, "outer_planes_before_relaxing": "ZnS, ZnS at 1.9 Å", "on_the_relaxed_bare_face": "each element's outermost atom lies at a depth of 0.0 Å for S and 0.6 Å for Zn", "hse06_gap_eV": 3.4, "r2scan_rvv10_gap_without_spin_orbit_coupling_eV": 2.7, "spin_orbit_coupling_included": true, "bare_ionisation_energy_eV": 6.79, "bare_electron_affinity_eV": 3.39}, "film": {"formula": "PrPt2", "space_group": "Fd-3m", "lattice_lengths_A": [7.769, 7.769, 7.769], "face": "(110)", "cells_in_the_ending": 1, "outer_planes_before_relaxing": "Pt, Pr₂Pt₂ at 1.4 Å, Pt₂ at 2.7 Å (the cut goes through a plane of Pt₂, and leaves it partly filled, with Pt)", "on_the_relaxed_bare_face": "each element's outermost atom lies at a depth of 0.0 Å for Pt and 0.9 Å for Pr", "note": "The lattice lengths are the unstrained crystal's, and the bare levels the strained film's.", "bare_work_function_eV": 3.95}, "fit": "1 cell of PrPt₂(110) on 2 of ZnS(110), with [1-10] along [001], in 40.8 Å² and 70 atoms; the film is strained by −2.2% and −2.2% in the plane and +2.7% along its normal", "values": {"electron_barrier_eV": 1.39, "hole_barrier_eV": 2.01, "work_of_separation_J_per_m2": 1.56, "shortest_distance_across_A": 2.44, "interface_dipole_eV": -0.83}, "standard_errors": {"work_of_separation_J_per_m2": 0.04, "electron_barrier_eV": 0.04, "hole_barrier_eV": 0.04, "interface_dipole_eV": 0.54, "shortest_distance_across_A": 0.02}, "definitions": {"electron_barrier_eV": "The substrate's conduction edge less the Fermi level.", "hole_barrier_eV": "The Fermi level less the substrate's valence edge.", "work_of_separation_J_per_m2": "The energy to part the interface into two relaxed slabs, with the film still strained.", "shortest_distance_across_A": "The shortest distance between an atom of the substrate and one of the film.", "interface_dipole_eV": "How far joining raises the film's levels against the substrate's, from where a common vacuum level puts them.", "standard_errors": "Rough allowances for tied endings, a field in a slab, charge in r²SCAN's bands or a semimetal's gap on the k-mesh. They aren't statistical, and leave out the method's own error."}, "search": ["the learned potential PET-MAD, with D3's dispersion, relaxed 30 placings of 3 pairs of endings, and has a work of separation of 1.74 J/m² for this one", "ZnS ends, before relaxing and in one cell of its face, in ZnS, ZnS at 1.9 Å", "PrPt₂ ends, before relaxing and in one cell of its face, in Pt, Pr₂Pt₂ at 1.4 Å, Pt₂ at 2.7 Å (the cut goes through a plane of Pt₂, and leaves it partly filled, with Pt)", "the potential has no spin, and was given La in place of Pr"], "other_endings": ["in the same DFT with PrPt₂ ending in Pr₂Pt₂, Pt₂ at 1.4 Å, Pr₂Pt₂ at 2.7 Å, which ranks 0.02 J/m² behind: electron barrier 1.32 eV, hole barrier 2.08 eV, dipole −1.91 eV and work of separation 1.65 J/m², with a bare work function of 2.80 eV for PrPt₂ and Pt–Zn nearest across (its joined cell's furthest atom, of Zn, moved 3.33 Å; less sure, for a rearranged joined cell and the start of a reaction or of mixing)", "in the same DFT with PrPt₂ ending in Pt₂, Pr₂Pt₂ at 1.4 Å, Pt₂ at 2.7 Å, which ranks 0.12 J/m² behind: electron barrier 1.39 eV, hole barrier 2.01 eV, dipole −1.47 eV and work of separation 1.46 J/m², with a bare work function of 3.31 eV for PrPt₂ and Pt–S nearest across (its joined cell's furthest atom, of Pr, moved 1.18 Å; less sure, for a rearranged bare slab)", "another pair of endings ties with the first, in this ranking or in the potential's alone, so its values could have come first"], "bonding": "shortest distance across 2.44 Å (Pt–Zn, the film's atom first); contacts within 1.17 times their covalent radii and 0.7 Å of both atoms' shortest: Pt–Zn 7.4 per nm² at 2.44–2.54 Å, Pr–S 12.3 per nm² at 2.89–3.42 Å, Pr–Zn 2.5 per nm² at 3.51 Å", "structure": {"cell_A": [[0.0, 5.37, 0.0], [-7.595, 0.0, 0.0], [0.0, 0.0, 46.08]], "symbols": "Zn S Zn S Zn S Zn S Zn S Zn S Zn S Zn S Zn S Zn S Zn S Zn S Zn S Zn S Zn S Zn S Zn S Zn S Zn S Zn S Pt Pr Pr Pt Pt Pt Pt Pr Pr Pt Pt Pt Pt Pr Pr Pt Pt Pt Pt Pr Pr Pt Pt Pt Pt Pr Pr Pt Pt Pt", "substrate_atoms": 40, "positions_from_the_learned_potential_A": [[-1.9, 3.07, 7.34], [-0.0, 4.12, 6.78], [-3.8, 5.37, 8.72], [-1.9, 1.34, 8.82], [-1.9, 2.7, 10.73], [-3.8, 4.05, 10.68], [-0.0, 5.37, 12.6], [-1.9, 1.34, 12.6], [-1.9, 2.69, 14.5], [-0.0, 4.03, 14.5], [-3.8, 0.0, 16.39], [-1.9, 1.34, 16.39], [-1.9, 2.69, 18.29], [-3.8, 4.03, 18.29], [-3.79, 0.07, 20.11], [-1.86, 1.32, 20.16], [-1.84, 2.61, 22.03], [-3.72, 4.04, 21.93], [-4.08, 5.21, 23.86], [-1.88, 1.3, 24.07], [-5.7, 3.07, 7.34], [-3.8, 4.12, 6.78], [-7.59, 5.37, 8.72], [-5.7, 1.34, 8.82], [-5.7, 2.7, 10.73], [-7.59, 4.05, 10.68], [-3.8, 5.37, 12.6], [-5.7, 1.34, 12.6], [-5.7, 2.69, 14.5], [-3.8, 4.03, 14.5], [0.0, 0.0, 16.39], [-5.7, 1.34, 16.39], [-5.7, 2.69, 18.29], [0.0, 4.03, 18.29], [-0.01, 5.28, 20.28], [-5.74, 1.33, 20.2], [-5.7, 2.8, 21.97], [-0.03, 4.05, 22.3], [-7.24, 1.16, 24.86], [-5.27, 1.85, 24.03], [-4.88, 3.89, 39.3], [-2.01, 3.89, 38.84], [-4.44, 1.2, 38.48], [-7.18, 2.53, 38.02], [-7.17, 5.25, 38.02], [-1.78, 1.2, 37.23], [-5.27, 3.88, 36.67], [-6.17, 1.2, 35.36], [-0.67, 3.88, 35.48], [-3.32, 5.23, 35.42], [-3.33, 2.53, 35.42], [-5.19, 3.88, 33.93], [-1.4, 1.2, 34.01], [-2.34, 3.88, 32.57], [-4.29, 1.2, 32.57], [-7.11, 2.54, 32.57], [-7.11, 5.23, 32.57], [-1.39, 1.2, 31.14], [-5.25, 3.88, 31.17], [-6.19, 1.21, 29.73], [-0.79, 3.88, 29.37], [-3.35, 5.24, 29.81], [-3.35, 2.52, 29.78], [-5.21, 3.91, 28.45], [-1.48, 1.18, 28.21], [-1.41, 3.93, 25.2], [-4.01, 1.21, 26.76], [-7.03, 2.54, 27.0], [-7.04, 5.22, 26.96], [-4.83, 3.86, 25.78]], "relaxed_positions_A": [[-1.9, 3.07, 7.34], [-0.0, 4.12, 6.78], [-3.8, 5.37, 8.72], [-1.9, 1.34, 8.82], [-1.9, 2.7, 10.73], [-3.8, 4.05, 10.68], [0.0, 5.37, 12.6], [-1.9, 1.34, 12.6], [-1.9, 2.69, 14.5], [0.0, 4.03, 14.5], [-3.8, 0.0, 16.39], [-1.9, 1.34, 16.39], [-1.9, 2.69, 18.29], [-3.8, 4.03, 18.29], [-3.8, 0.07, 20.13], [-1.87, 1.32, 20.17], [-1.84, 2.61, 22.05], [-3.74, 4.01, 21.93], [-4.14, 5.12, 23.86], [-1.89, 1.36, 24.11], [-5.7, 3.07, 7.34], [-3.8, 4.12, 6.78], [-7.59, 5.37, 8.72], [-5.7, 1.34, 8.82], [-5.7, 2.7, 10.73], [-7.59, 4.05, 10.68], [-3.8, 5.37, 12.6], [-5.7, 1.34, 12.6], [-5.7, 2.69, 14.5], [-3.8, 4.03, 14.5], [0.0, 0.0, 16.39], [-5.7, 1.34, 16.39], [-5.7, 2.69, 18.29], [0.0, 4.03, 18.29], [-0.02, 5.27, 20.3], [-5.74, 1.32, 20.18], [-5.74, 2.78, 21.98], [-0.04, 4.06, 22.31], [-7.28, 1.21, 24.9], [-5.32, 1.71, 23.96], [-4.83, 3.94, 39.27], [-1.96, 3.94, 38.8], [-4.39, 1.26, 38.44], [-7.13, 2.58, 37.98], [-7.12, 5.3, 37.98], [-1.73, 1.25, 37.19], [-5.22, 3.93, 36.64], [-6.12, 1.25, 35.33], [-0.62, 3.93, 35.45], [-3.27, 5.28, 35.39], [-3.28, 2.58, 35.38], [-5.14, 3.93, 33.89], [-1.36, 1.25, 33.98], [-2.29, 3.93, 32.54], [-4.24, 1.25, 32.53], [-7.07, 2.59, 32.53], [-7.06, 5.28, 32.53], [-1.39, 1.25, 31.14], [-5.17, 3.94, 31.2], [-6.16, 1.27, 29.77], [-0.71, 3.93, 29.39], [-3.32, 5.29, 29.79], [-3.33, 2.58, 29.77], [-5.27, 3.98, 28.54], [-1.39, 1.25, 28.28], [-1.5, 3.98, 25.26], [-4.01, 1.24, 26.8], [-6.96, 2.58, 27.02], [-7.0, 5.25, 26.97], [-4.71, 3.9, 25.89]], "largest_force_eV_per_A": 0.077}, "notes_on_the_results": {"warnings": ["The joined cell has rearranged, moving an atom of Zn in ZnS by 1.5 Å and an atom of Pr in PrPt₂ by 1.8 Å, and another search could end elsewhere."]}, "run_times": ["structure search with the learned potential PET-MAD and D3 (70 atoms): 232 s on 16 vCPUs (AMD EPYC).", "r²SCAN+rVV10 potentials and edges of a bulk crystal in our DFT code (2 atoms): 4 s on 16 vCPUs (AMD EPYC).", "HSE06 band edges of a bulk crystal in our DFT code (2 atoms): 9 s on 16 vCPUs (Intel Xeon).", "r²SCAN+rVV10 relaxation of a slab in our DFT code, 7 runs (30 to 70 atoms): 48 to 323 s each on 16 vCPUs (AMD EPYC, Intel Xeon).", "r²SCAN+rVV10 single point of a slab in our DFT code, 7 runs (30 to 70 atoms): 25 to 302 s each on 16 vCPUs (AMD EPYC, Intel Xeon)."]}